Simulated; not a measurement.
{"formula": "FrIF2", "space_group": "R-3m", "property": "orbital make-up of the electronic states", "method": {"name": "r²SCAN, with Löwdin's projections of the states", "program": "our DFT code", "known_error": "In our tests on 61 crystals, our DFT code and VASP agreed within 0.05 eV on a centre and 1 point on a share nine times in ten, but another choice of orbitals often changes a share by 10 to 60% of itself, and typically moves a centre by 0.1 eV, or by 0.3 for an early metal's d and 0.7 for a metal's p."}, "notes": ["Our DFT code projects the states on free atoms' orbitals, made orthogonal by Löwdin's method, and our own script averages over energy, so counts and shares are approximate.", "A shell's centre is the mean energy of the middle 80% of its filled states, over all its element's atoms, and its marks are the means around their 10% and 90% points. Its count includes its share of the bonds, so a formally empty shell has one too.", "What a shell has below the lowest energy that is counted, as in the 2s bands of N, O and F, is left out, so its count can be short.", "Energies are from the valence-band top, and states are counted down to −12 eV. A shell may have gaps between its marks, so its centre is a mean and needn't be a level. Weight in a distant band can pull a mark far out, and the centre too.", "The shares of the highest filled and the lowest empty state are means over any states that are degenerate with them. Those within 0.3 eV can differ, since a flatter band nearby can outweigh that state.", "The rest of the states lies in shells that aren't named, such as most elements' outer s, or in no orbital, as between the atoms. Most metals' empty p shells aren't projected on, so their neighbours' counts and shares take in part of that weight.", "These states are calculated without spin–orbit coupling, which would split I 5p.", "The remaining notes are on the crystal's structure and ground state.", "Nearly all the compounds of Fr from which the hull is built are copies of like elements' compounds, so a missing competing phase is likelier than usual.", "The gap of a halide in r²SCAN is typically 25 to 35% too narrow, by our tests.", "With spin–orbit coupling a gap in r²SCAN is usually too narrow, so it needn't be nearer the real one than the gap without."], "structure": {"cell": {"a": 5.124, "c": 18.383}, "sites": [["Fr", "3a", 0, 0, 0], ["I", "3b", 0, 0, 0.5], ["F", "6c", 0, 0, 0.3856]], "relaxed_in": "r²SCAN", "starting_structure": "a guess, made by putting other elements into another crystal's structure, with its cell estimated from like compounds, by learned potentials and a fit to DFT's volumes"}, "values": {"filled_shells": {"I 5p": {"electrons_per_atom": 4.4, "centre_eV": -1.07, "lower_mark_eV": -4.8, "upper_mark_eV": -0.1}, "F 2p": {"electrons_per_atom": 5.6, "centre_eV": -3.4, "lower_mark_eV": -5.6, "upper_mark_eV": -2.0}}, "shares_within_0.3_eV_of_the_valence_band_top_percent": {"I 5p": 81, "F 2p": 18, "the rest": 1}, "shares_within_0.3_eV_of_the_conduction_band_bottom_percent": {"I 5p": 50, "F 2p": 18, "the rest": 32}, "shares_of_the_highest_filled_state_percent": {"I 5p": 82, "F 2p": 18}, "shares_of_the_lowest_empty_state_percent": {"I 5p": 47, "F 2p": 16, "the rest": 37}}, "ground_state": {"method": "r²SCAN", "program": "our DFT code", "energy_above_hull_meV_per_atom": 0, "magnetic_order": "none"}, "run_times": {"this_property": ["Our DFT code, r²SCAN single point with density of states (4 atoms, 6×6×6 k-mesh, 13×13×13 k-mesh for the density of states): 41 s on 4 vCPUs (Intel Xeon)."]}}